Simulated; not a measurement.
{"reaction": "AlH(CH3)2 + NH2 → Al(CH3)2 + NH3", "what": "Abstraction in the gas: NH2 takes H from Al.", "about": "One reaction of two uncharged molecules in the gas. The first is a precursor for atomic layer or chemical vapour deposition, a fragment of one or the product of its earlier exchanges, and the other a co-reactant, etchant, by-product or radical that it may meet. Such reactions run where doses overlap, and are only analogues of those on a surface. The reaction was listed by rule, so the same pair may react faster in another way, and its molecules may never have been made. Each is taken as a monomer, though some, such as BH3 and many of Al's, dimerise. Formulas show which atoms are joined, and no multiple bonds.", "method": {"program": "PySCF 2.15.1, in Gaussian basis sets with density fitting. Elements beyond Kr have scalar-relativistic core potentials, and lighter ones no relativity.", "search": "The learned potential OrbMol-v2 searched each molecule's shapes, conformers and spins. It sought the path from random guesses with the bonds half made, and by drawing the free molecules together, and followed each saddle down on both sides. Isomers of one complex are taken to interconvert freely.", "structures": "The lowest few forms of each molecule and the lowest path's saddles were relaxed in ωB97X-D3(BJ), in def2-TZVP with def2-SVP on C and H. So were that path's intermediates, and the reactants' complex and the deepest one where the potential binds them by over 34 kJ/mol, in one whole spin. That functional also gave the harmonic vibrations (by finite differences), the dipoles, the Mayer bond orders and the Hirshfeld charges, whose free atoms are spherical, spin-restricted Hartree–Fock ones.", "energies": "Single points on those structures in def2-TZVPD, with no counterpoise correction. ωB97M-V is the main method, and each molecule has the spin that is lowest in it. Open shells are unrestricted, and so is a singlet saddle, pair's complex or molecule with a partly filled d shell, where ωB97X-D3(BJ) finds that lower. Those states were tested for stability only in that functional, from which the others start. The d⁰ molecules of Cr, Ru and Os were tested too, unless a doubt says otherwise, but are taken as open shells only where all four functionals prefer that by 8 kJ/mol or more, since exact exchange favours it. Other singlet molecules are restricted and untested. r²SCAN has no exact exchange, and usually puts barriers too low. Spin–orbit coupling is left out, but for the levels of free O, OH and halogen atoms, which are from separate first-order PBE0 runs in our DFT code.", "CCSD(T)": "On restricted Hartree–Fock orbitals with a frozen core, in def2-TZVPP, plus MP2's change on going to def2-QZVPP. It isn't extrapolated to a complete basis. Transition metals' outer s and p shells, and the d shells of Ga to Br and In to I, are correlated in these valence bases with no counterpoise correction, which overbinds their saddles and complexes (by up to 26 kJ/mol, or 39%, in a few tests in MP2).", "thermal_terms": "Ideal gases at 1 bar, of rigid rotors with unscaled harmonic vibrations, each in one conformer. The entropy of modes under about 100 cm⁻¹ is damped by Grimme's formula. All the methods share these terms.", "rates": "Transition-state theory from the free reactants over each saddle, with Eckart's tunnelling. That is in series with their meeting, as hard spheres 5 Å across, and with the products' parting, by detailed balance with such a meeting (or for a single product, with its falling apart at kT/h). They're forward rates, in the limit of high pressure, with any complex in a steady state. An error of 10 kJ/mol changes one eightfold at 300 °C. The shared entropies' error can be tenfold too, and isn't in the spread."}, "known_errors": ["Against measurements on small molecules, ωB97M-V missed three of our five marks. Its reaction enthalpies are off by 7 kJ/mol on average (8%) in 27 cases with no transition metal, which passed, and by 20 (24%) in 14 with one, which missed. Its 16 rates of abstraction are off threefold on average, which passed. Its 12 other rates are off twentyfold, and their changes between like cases by 106%, which missed. The worst are its only two of transition metals: Ti(NMe2)4 with NH3 is ten million times too slow, for no known reason, and Fe(CO)4 with H2, which changes spin, 20,000 times too fast. Its 20 activation energies are off by 7 kJ/mol (42%), which missed. In that order CCSD(T), which lacks that Ti case, is off by 6%, 16%, elevenfold, eightfold and 21%. Four more cases have no calculated rate. Nearly all the rates are of silanes and germanes, and none is of Mo, W, Ru, Rh or Ir, nor of an exchange between centres, a silylation, an addition to an oxo or a transfer of O.", "In 47 random cases with a rate, most of them small, a separate search from other random starts gave one over ten times higher in 1 (2%), by 300,000 times, and over ten times lower in 2.", "DFT refines only the potential's lowest saddle for a stage, unless that fails. "], "molecules": {"AlH(CH3)2": {"spin": "singlet", "reacting_bonds": ["Al–H 1.59 Å, order 0.94"], "charges_e": ["Al +0.55"], "dipole_D": 0.75, "symmetry_number": 2}, "NH2": {"spin": "doublet", "dipole_D": 1.95, "symmetry_number": 2}, "Al(CH3)2": {"spin": "doublet", "charges_e": ["Al +0.37"], "dipole_D": 0.54, "symmetry_number": 2}, "NH3": {"spin": "singlet", "reacting_bonds": ["N–H 1.01 Å, order 1.00"], "charges_e": ["N -0.33"], "dipole_D": 1.7, "symmetry_number": 3}}, "reaction_enthalpy_at_298_K_kJ_mol": {"ωB97M-V": -83.6, "PW6B95-D3(BJ)": -94.1, "PBE0-D3(BJ)": -98.6, "r²SCAN-D4": -89.1, "CCSD(T)": -88.9, "range": "15.0 kJ/mol, 17% of their mean size", "signs": "agree"}, "of_which_zero_point_kJ_mol": 20.9, "reaction_entropy_at_298_K_J_mol_K": -8.4, "ωB97M-V_reaction_free_energy_at_1_bar_kJ_mol": {"100 °C": -80.6, "200 °C": -79.6, "300 °C": -78.6, "400 °C": -77.4}, "paths": [{"whole_spin": "doublet", "tries": 312, "path": "The lowest found. A lower one may exist.", "stages": [{"saddle_between": "the reactants' complex and the products' complex, by descents in DFT", "imaginary_mode_cm-1": "1301i", "enthalpy_over_the_free_reactants_at_298_K_kJ_mol": {"ωB97M-V": -95.6, "PW6B95-D3(BJ)": -102.8, "PBE0-D3(BJ)": -113.8, "r²SCAN-D4": -116.3, "CCSD(T)": -93.7, "range": "22.6 kJ/mol, 22% of their mean size", "signs": "agree"}, "of_which_zero_point_kJ_mol": 14.5, "entropy_at_298_K_J_mol_K": -154.8, "parting": ["Al–H 1.81 Å, order 0.64"], "forming": ["N–H 1.35 Å, order 0.35"], "other_bonds_between_the_two": ["Al–N 1.94 Å, order 0.57"], "charge_on_the_first_reactants_atoms_e": 0.0, "spin_on_them": 0.67, "structure_Å": "Al 0.00 0.00 0.00; C 1.80 -0.33 -0.68; H 2.58 0.11 -0.03; H 1.93 0.12 -1.68; H 2.03 -1.41 -0.77; C -0.77 1.77 0.29; H -0.18 2.36 1.02; H -0.78 2.35 -0.65; H -1.80 1.73 0.67; H -0.95 -1.43 0.57; N -1.29 -1.24 -0.73; H -1.05 -2.09 -1.22; H -2.29 -1.08 -0.75"}], "lowest_complexes_found": [{"what": "the products' complex", "enthalpy_over_the_free_reactants_at_298_K_kJ_mol": {"ωB97M-V": -165.2, "PW6B95-D3(BJ)": -175.9, "PBE0-D3(BJ)": -185.9, "r²SCAN-D4": -178.8, "range": "20.7 kJ/mol, 12% of their mean size", "signs": "agree"}, "entropy_at_298_K_J_mol_K": -144.6, "parting": ["Al–H 2.65 Å, order 0.00"], "forming": ["N–H 1.02 Å, order 0.97"], "other_bonds_between_the_two": ["Al–N 2.10 Å, order 0.45"], "charge_on_the_first_reactants_atoms_e": -0.14, "spin_on_them": 0.95}, {"what": "the reactants' complex", "enthalpy_over_the_free_reactants_at_298_K_kJ_mol": {"ωB97M-V": -127.4, "PW6B95-D3(BJ)": -138.3, "PBE0-D3(BJ)": -139.1, "r²SCAN-D4": -148.1, "range": "20.7 kJ/mol, 15% of their mean size", "signs": "agree"}, "entropy_at_298_K_J_mol_K": -152.0, "parting": ["Al–H 1.76 Å, order 0.55"], "forming": ["N–H 2.03 Å, order 0.22"], "other_bonds_between_the_two": ["Al–N 1.87 Å, order 0.89"], "charge_on_the_first_reactants_atoms_e": 0.0, "spin_on_them": 0.5}]}], "rates": {"°C": [100, 200, 300, 400], "log10_rate_constant_cm3_per_molecule_and_s": {"ωB97M-V": [-9.2, -9.2, -9.1, -9.1], "PW6B95-D3(BJ)": [-9.2, -9.2, -9.1, -9.1], "PBE0-D3(BJ)": [-9.2, -9.2, -9.1, -9.1], "r²SCAN-D4": [-9.2, -9.2, -9.1, -9.1], "CCSD(T)": [-9.2, -9.2, -9.1, -9.1], "range": [0.0, 0.0, 0.0, 0.0]}, "ωB97M-V_log10_chance_per_collision": [0.0, 0.0, 0.0, 0.0], "ωB97M-V_limited_at_300_°C_by": "the reactants' meeting, so this is only a ceiling, and the need to line up can make the real rate far lower", "ωB97M-V_tunnelling_factor_at_the_highest_saddle": [1.0, 1.0, 1.0, 1.0]}, "doubts": ["Some of these results are doubtful; see the notes after them."], "notes_on_the_results": {"doubts": ["Its highest saddle lies below the free reactants in electronic energy, where transition-state theory overstates the rate. No barrier was sought on the way into the complex before it."]}, "run_times": ["search over shapes, conformers and spins, with the learned potential OrbMol-v2, 4 runs (3 to 10 atoms): 9 to 23 s each on 4 vCPUs (AMD EPYC).", "ωB97X-D3(BJ) relaxations and vibrations, and single points in four functionals, in PySCF, 4 runs (3 to 10 atoms): 12 to 219 s each on 4 vCPUs (AMD EPYC).", "search for a reaction's path, with the learned potential OrbMol-v2, 2 runs (13 atoms): 254 to 438 s each on 16 vCPUs (AMD EPYC).", "ωB97X-D3(BJ) saddle search and vibrations, and single points in four functionals, in PySCF (13 atoms): 1,050 s on 4 vCPUs (AMD EPYC).", "ωB97X-D3(BJ) relaxation of a complex, its vibrations, and single points in four functionals, in PySCF, 2 runs (13 atoms): 568 to 572 s each on 4 vCPUs (AMD EPYC).", "CCSD(T) in a triple-zeta basis, and MP2 in that and a quadruple-zeta one, in PySCF (13 atoms): 1,384 s on 16 vCPUs (AMD EPYC).", "CCSD(T) in a triple-zeta basis, and MP2 in that and a quadruple-zeta one, in PySCF, 3 runs (3 to 10 atoms): 8 to 158 s each on 4 vCPUs (AMD EPYC).", "CCSD(T) in a triple-zeta basis, and MP2 in that and a quadruple-zeta one, in PySCF (9 atoms): 197 s on 8 vCPUs (AMD EPYC)."]}